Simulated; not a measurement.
{"material": "R-3m CuAlO₂(11-20) on P4₁2₁2 SiO₂(101)", "family": "junctions of semiconductors and insulators", "design": {"substrate": "SiO2 P4_12_12", "film": "CuAlO2", "fit": 1}, "method": "One abrupt interface between two stoichiometric slabs in vacuum, at 0 K, with the film strained to the substrate. Indices are on the axes of each space group's standard setting. Each crystal was relaxed beforehand in r²SCAN+rVV10 in VASP. The learned potential PET-MAD ranked its faces and endings, and with D3 chose the arrangement, and but for magnetic metals and some other magnets set the film's thinning and inner displacements and each slab's far face, which DFT holds as they are. r²SCAN+rVV10 in our DFT code (PAW, 480 eV, dipole correction) relaxed up to 6 Å on each side of the interface, and the same atoms of each slab alone, for up to three pairs of endings. The values are those of the pair with the highest work of separation less the cost of its two cuts, which is the potential's less what the bare slabs gain in DFT. That pair's bare substrate is then looked up in a table, made once beforehand, of the slabs that this library's calculations relaxed for the same cut of that face. The lowest in the same cell and on the same k-mesh is taken, unless one on another mesh, or in a smaller cell that tiles this one, is clearly lower. Any with more paired anions is passed over. The table's slab is run as it stands, in this cell and on this k-mesh, and here it's 0.40 J/m² lower than the search's own. So the work of separation, the substrate's bare levels and the dipole are that slab's. The bare film is the search's own, and may not be its lowest. The field that carries the joined cell's band edges to the interface is still fitted with the search's own slab. Band edges are those of the unstrained bulk crystals in HSE06, plus any spin–orbit shift, lined up by the atoms' potentials in each slab's middle, and followed to the interface along any field there. The spin–orbit shifts of CuAlO₂ are from r²SCAN in VASP.", "check_against_measurements": {"summary": "The valence offsets were compared with published measurements on 103 pairs, whatever face was measured, and the conduction offsets on 40, many of them derived from measured gaps. They were 0.91 and 0.93 eV off (root mean square). Half of the valence offsets were within 0.38 eV, but 19 missed by over 1 eV, and the worst by 3.9 eV. Sorted afterwards, those with a face that is said to be made neutral by a partly filled plane, or with a warning of a field, did no better than predicting no change, and those with a gap of over 6 eV were about 1.2 eV off. The work and the dipole are unchecked. About a fifth of the library was added after this comparison: most of its magnets, ordered alloys and semimetals, every crystal of over 24 atoms, and those with Pr, Nd or a noble gas.", "properties": {"valence offset": {"bar": "missed, with a mean error in a change of 0.92 eV, against a bar of 0.35 and 1.76 for predicting no change", "least_change_taken_as_resolved": "0.95 eV"}, "conduction offset": {"bar": "missed, with a mean error in a change of 0.70 eV, against a bar of 0.35 and 1.42 for predicting no change", "least_change_taken_as_resolved": "0.95 eV"}}}, "known_limit": "Our DFT code often warns that a k-mesh, which is shifted off Γ, lacks the crystal's symmetry. For 107 bulk crystals with that warning, the HSE06 gaps were within 0.1 eV of VASP's. Its effect on the slabs is untested.", "warnings": ["Nothing tests how far the two crystals would react in time, or whether this interface could be grown. Other faces, endings or oxygen contents can give very different values."], "caution": "Some of these results are doubtful; see the notes after them.", "substrate": {"formula": "SiO2", "space_group": "P4_12_12", "lattice_lengths_A": [4.954, 4.954, 6.855], "face": "(101)", "cells_in_the_ending": 1, "outer_planes_before_relaxing": "O, SiO at 1.5 Å, SiO₂ at 2.0 Å, SiO₂ at 2.5 Å", "on_the_relaxed_bare_face": "each element's outermost atom lies at a depth of 0.0 Å for O and 0.7 Å for Si", "hse06_gap_eV": 7.56, "r2scan_rvv10_gap_without_spin_orbit_coupling_eV": 6.27, "spin_orbit_coupling_included": false, "bare_ionisation_energy_eV": 8.78, "bare_electron_affinity_eV": 1.22}, "film": {"formula": "CuAlO2", "space_group": "R-3m", "lattice_lengths_A": [2.834, 2.834, 16.945], "face": "(11-20)", "cells_in_the_ending": 1, "outer_planes_before_relaxing": "CuAlO₂, CuAlO₂ at 1.4 Å, CuAlO₂ at 2.8 Å", "on_the_relaxed_bare_face": "each element's outermost atom lies at a depth of 0.0 Å for O, 0.1 Å for Cu and 0.3 Å for Al", "note": "The lattice lengths are the unstrained crystal's, and the bare levels the strained film's.", "hse06_gap_eV": 3.49, "r2scan_rvv10_gap_without_spin_orbit_coupling_eV": 2.24, "spin_orbit_coupling_included": true, "bare_ionisation_energy_eV": 5.58, "bare_electron_affinity_eV": 2.09}, "fit": "3 cells of CuAlO₂(11-20) on 2 of SiO₂(101), with [1-100] along [010], in 83.8 Å² and 276 atoms; the film is strained by +0.9% and −0.2% in the plane and −0.1% along its normal", "values": {"valence_offset_eV": 2.61, "conduction_offset_eV": -1.45, "work_of_separation_J_per_m2": 1.83, "shortest_distance_across_A": 1.67, "interface_dipole_eV": -0.59, "alignment": "straddling (type I), with the lower conduction edge in CuAlO₂ and the higher valence edge in CuAlO₂"}, "standard_errors": {}, "definitions": {"valence_offset_eV": "The film's valence edge less the substrate's.", "conduction_offset_eV": "The film's conduction edge less the substrate's.", "work_of_separation_J_per_m2": "The energy to part the interface into two relaxed slabs, with the film still strained.", "shortest_distance_across_A": "The shortest distance between an atom of the substrate and one of the film.", "interface_dipole_eV": "How far joining raises the film's levels against the substrate's, from where a common vacuum level puts them."}, "search": ["the learned potential PET-MAD, with D3's dispersion, relaxed 32 placings, and has a work of separation of 2.26 J/m² for this one, against its own bare slabs", "SiO₂ ends, before relaxing and in one cell of its face, in O, SiO at 1.5 Å, SiO₂ at 2.0 Å, SiO₂ at 2.5 Å", "CuAlO₂ ends, before relaxing and in one cell of its face, in CuAlO₂, CuAlO₂ at 1.4 Å, CuAlO₂ at 2.8 Å"], "other_endings": [], "bonding": "shortest distance across 1.67 Å (O–Si, the film's atom first); contacts within 1.17 times their covalent radii and 0.7 Å of both atoms' shortest: O–Si 2.4 per nm² at 1.67 Å, Al–O 2.4 per nm² at 1.76 Å", "structure": {"cell_A": [[4.954, 0.0, 0.0], [0.0, 16.915, 0.0], [0.0, 0.0, 51.84]], "symbols": "O Si O O Si O O Si O O Si O O Si O O Si O O Si O O Si O O Si O O Si O O Si O O Si O O Si O O Si O O Si O O Si O O Si O O Si O O Si O O Si O O Si O O Si O O Si O O Si O O Si O O Si O O Si O O Si O O Si O O Si O O Si O O Si O O Si O O Si O O Si O O Si O O Si O O Si O O Si O O Si O Cu Al O O Cu Al O O Cu Al O O Cu Al O O Cu Al O O Cu Al O O Cu Al O O Cu Al O O Cu Al O O Cu Al O O Cu Al O O Cu Al O O Cu Al O O Cu Al O O Cu Al O O Cu Al O O Cu Al O O Cu Al O O Cu Al O O Cu Al O O Cu Al O O Cu Al O O Cu Al O O Cu Al O O Cu Al O O Cu Al O O Cu Al O O Cu Al O O Cu Al O O Cu Al O O Cu Al O O Cu Al O O Cu Al O O Cu Al O O Cu Al O O Cu Al O O Cu Al O O Cu Al O O Cu Al O O", "substrate_atoms": 120, "positions_from_the_learned_potential_A": [[3.91, 5.02, 6.8], [4.21, 5.91, 8.01], [3.92, 7.58, 7.95], [0.82, 5.94, 8.55], [1.11, 2.04, 8.87], [4.56, 1.63, 8.76], [2.12, 0.86, 8.77], [3.64, 0.25, 9.0], [3.33, 5.47, 9.38], [1.57, 3.47, 9.22], [1.78, 5.12, 9.51], [3.79, 8.3, 10.54], [1.32, 5.32, 11.03], [3.99, 0.32, 12.08], [3.65, 1.9, 12.08], [0.57, 0.08, 12.51], [0.96, 4.87, 12.52], [4.38, 4.38, 12.62], [1.91, 3.65, 12.99], [3.44, 3.16, 13.08], [3.05, 7.95, 13.09], [1.17, 6.13, 13.5], [1.51, 7.71, 13.53], [3.78, 2.69, 14.59], [1.3, 8.24, 15.03], [3.99, 3.22, 16.09], [3.65, 4.8, 16.12], [0.57, 2.98, 16.53], [0.96, 7.77, 16.54], [4.38, 7.28, 16.63], [1.91, 6.55, 17.0], [3.44, 6.06, 17.1], [3.05, 2.39, 17.11], [1.17, 0.57, 17.52], [1.51, 2.15, 17.54], [3.78, 5.59, 18.6], [1.3, 2.69, 19.05], [3.99, 6.12, 20.11], [3.65, 7.7, 20.13], [0.57, 5.88, 20.54], [0.96, 2.21, 20.55], [4.38, 1.73, 20.65], [1.91, 0.99, 21.02], [3.44, 0.5, 21.11], [3.05, 5.29, 21.12], [1.2, 3.46, 21.52], [1.5, 5.03, 21.57], [4.1, 0.14, 22.54], [1.22, 5.34, 23.14], [4.67, 0.19, 24.04], [4.24, 1.61, 24.71], [1.3, 16.88, 24.29], [1.29, 4.71, 24.64], [4.86, 4.09, 25.23], [2.38, 3.51, 24.72], [3.72, 2.95, 25.42], [2.99, 8.2, 25.17], [1.68, 5.98, 25.56], [1.49, 7.61, 25.38], [2.67, 0.04, 26.64], [3.91, 13.48, 6.8], [4.21, 14.37, 8.01], [3.92, 16.04, 7.95], [0.82, 14.4, 8.55], [1.11, 10.5, 8.87], [4.56, 10.09, 8.76], [2.12, 9.31, 8.77], [3.64, 8.71, 9.0], [3.33, 13.92, 9.38], [1.57, 11.93, 9.22], [1.78, 13.58, 9.51], [3.79, 16.76, 10.54], [1.32, 13.77, 11.03], [3.99, 8.78, 12.08], [3.65, 10.36, 12.08], [0.57, 8.53, 12.51], [0.96, 13.33, 12.52], [4.38, 12.84, 12.62], [1.91, 12.1, 12.99], [3.44, 11.62, 13.08], [3.05, 16.41, 13.09], [1.17, 14.59, 13.5], [1.51, 16.17, 13.53], [3.78, 11.14, 14.59], [1.3, 16.7, 15.03], [3.99, 11.68, 16.09], [3.65, 13.25, 16.12], [0.57, 11.44, 16.53], [0.96, 16.23, 16.54], [4.38, 15.74, 16.63], [1.91, 15.0, 17.0], [3.44, 14.52, 17.1], [3.05, 10.85, 17.11], [1.17, 9.03, 17.52], [1.51, 10.61, 17.54], [3.78, 14.05, 18.6], [1.3, 11.14, 19.05], [3.99, 14.58, 20.11], [3.65, 16.16, 20.13], [0.57, 14.34, 20.54], [0.96, 10.67, 20.55], [4.38, 10.18, 20.65], [1.91, 9.45, 21.02], [3.44, 8.96, 21.11], [3.05, 13.75, 21.12], [1.17, 11.93, 21.53], [1.51, 13.5, 21.55], [3.61, 8.6, 22.65], [1.27, 13.96, 23.09], [4.1, 8.78, 24.16], [4.27, 10.36, 24.59], [0.58, 8.04, 24.11], [1.32, 13.42, 24.61], [4.83, 12.9, 25.12], [2.33, 12.16, 24.75], [3.77, 11.7, 25.29], [3.83, 15.88, 24.69], [1.77, 14.63, 25.57], [2.36, 16.13, 25.31], [0.65, 8.13, 26.63], [0.9, 15.61, 44.98], [2.55, 1.51, 44.79], [1.09, 0.55, 45.04], [4.01, 2.47, 45.04], [3.38, 15.61, 43.51], [0.07, 1.51, 43.72], [3.43, 0.53, 43.56], [1.67, 2.5, 43.56], [0.9, 15.61, 42.17], [2.55, 1.51, 42.12], [0.91, 0.56, 42.18], [4.19, 2.47, 42.18], [3.38, 15.61, 40.74], [0.07, 1.51, 40.77], [3.38, 0.55, 40.74], [1.72, 2.48, 40.74], [0.9, 15.61, 39.33], [2.55, 1.51, 39.33], [0.9, 0.55, 39.33], [4.2, 2.48, 39.33], [3.38, 15.61, 37.92], [0.07, 1.51, 37.92], [3.37, 0.55, 37.92], [1.73, 2.48, 37.92], [0.9, 15.61, 36.5], [2.55, 1.51, 36.5], [0.9, 0.55, 36.5], [4.2, 2.48, 36.5], [3.38, 15.61, 35.09], [0.07, 1.51, 35.09], [3.37, 0.55, 35.09], [1.73, 2.48, 35.09], [0.9, 15.61, 33.67], [2.55, 1.51, 33.67], [0.9, 0.55, 33.67], [4.2, 2.48, 33.67], [3.36, 15.62, 32.21], [0.07, 1.53, 32.26], [3.37, 0.57, 32.22], [1.72, 2.48, 32.24], [0.87, 15.63, 30.86], [2.53, 1.56, 30.78], [0.91, 0.55, 30.87], [4.2, 2.47, 30.77], [3.35, 15.61, 29.26], [0.08, 1.4, 29.46], [3.33, 0.62, 29.32], [1.65, 2.46, 29.32], [3.92, 4.41, 27.81], [2.36, 1.28, 27.84], [0.7, 0.57, 28.05], [3.36, 2.69, 27.04], [2.56, 9.97, 44.98], [4.2, 12.79, 44.79], [2.74, 11.83, 45.04], [0.71, 13.75, 45.04], [0.07, 9.97, 43.51], [1.73, 12.79, 43.72], [0.13, 11.8, 43.56], [3.32, 13.78, 43.56], [2.55, 9.97, 42.17], [4.2, 12.79, 42.12], [2.56, 11.83, 42.18], [0.89, 13.74, 42.18], [0.08, 9.97, 40.74], [1.73, 12.79, 40.77], [0.08, 11.83, 40.74], [3.37, 13.75, 40.74], [2.55, 9.97, 39.33], [4.2, 12.79, 39.33], [2.55, 11.83, 39.33], [0.9, 13.75, 39.33], [0.07, 9.97, 37.92], [1.73, 12.79, 37.92], [0.07, 11.83, 37.92], [3.38, 13.75, 37.92], [2.55, 9.97, 36.5], [4.2, 12.79, 36.5], [2.55, 11.83, 36.5], [0.9, 13.75, 36.5], [0.07, 9.97, 35.09], [1.73, 12.79, 35.09], [0.07, 11.83, 35.09], [3.38, 13.75, 35.09], [2.55, 9.97, 33.67], [4.2, 12.79, 33.67], [2.55, 11.83, 33.67], [0.9, 13.75, 33.67], [0.09, 9.95, 32.26], [1.71, 12.77, 32.27], [0.06, 11.82, 32.25], [3.35, 13.75, 32.21], [2.55, 9.95, 30.79], [4.17, 12.74, 30.85], [2.52, 11.86, 30.76], [0.84, 13.78, 30.88], [0.11, 9.95, 29.52], [1.64, 12.96, 29.48], [0.13, 11.82, 29.44], [3.32, 13.65, 29.21], [0.78, 15.62, 28.02], [4.39, 12.76, 28.05], [3.66, 11.57, 26.96], [0.88, 13.72, 28.03], [4.21, 4.33, 44.98], [0.9, 7.15, 44.79], [4.39, 6.19, 45.04], [2.36, 8.11, 45.04], [1.73, 4.33, 43.51], [3.38, 7.15, 43.72], [1.78, 6.16, 43.56], [0.02, 8.14, 43.56], [4.2, 4.33, 42.17], [0.9, 7.15, 42.12], [4.22, 6.2, 42.18], [2.54, 8.11, 42.18], [1.73, 4.33, 40.74], [3.38, 7.15, 40.77], [1.73, 6.19, 40.74], [0.07, 8.11, 40.74], [4.2, 4.33, 39.33], [0.9, 7.15, 39.33], [4.2, 6.19, 39.33], [2.55, 8.12, 39.33], [1.72, 4.33, 37.92], [3.38, 7.15, 37.92], [1.72, 6.19, 37.92], [0.08, 8.12, 37.92], [4.2, 4.33, 36.5], [0.9, 7.15, 36.5], [4.2, 6.19, 36.5], [2.55, 8.12, 36.5], [1.72, 4.33, 35.09], [3.38, 7.15, 35.09], [1.72, 6.19, 35.09], [0.08, 8.12, 35.09], [4.2, 4.33, 33.67], [0.9, 7.15, 33.67], [4.2, 6.19, 33.67], [2.55, 8.12, 33.67], [1.73, 4.33, 32.24], [3.4, 7.15, 32.25], [1.74, 6.17, 32.29], [0.09, 8.11, 32.29], [4.23, 4.34, 30.78], [0.95, 7.13, 30.87], [4.24, 6.18, 30.9], [2.57, 8.11, 30.92], [1.71, 4.33, 29.39], [3.45, 7.1, 29.37], [1.81, 6.17, 29.45], [0.1, 8.13, 29.54], [3.09, 9.82, 27.68], [0.94, 7.28, 28.13], [4.44, 6.12, 28.17], [2.57, 8.18, 28.25]], "relaxed_positions_A": [[3.91, 5.02, 6.8], [4.21, 5.91, 8.01], [3.92, 7.58, 7.95], [0.82, 5.94, 8.55], [1.11, 2.04, 8.87], [4.56, 1.63, 8.76], [2.12, 0.86, 8.77], [3.64, 0.25, 9.0], [3.33, 5.47, 9.38], [1.57, 3.47, 9.22], [1.78, 5.12, 9.51], [3.79, 8.3, 10.54], [1.32, 5.32, 11.03], [3.99, 0.32, 12.08], [3.65, 1.9, 12.08], [0.57, 0.08, 12.51], [0.96, 4.87, 12.52], [4.38, 4.38, 12.62], [1.91, 3.65, 12.99], [3.44, 3.16, 13.08], [3.05, 7.95, 13.09], [1.17, 6.13, 13.5], [1.51, 7.71, 13.53], [3.78, 2.69, 14.59], [1.3, 8.24, 15.03], [3.99, 3.22, 16.09], [3.65, 4.8, 16.12], [0.57, 2.98, 16.53], [0.96, 7.77, 16.54], [4.38, 7.28, 16.63], [1.91, 6.55, 17.0], [3.44, 6.06, 17.1], [3.05, 2.39, 17.11], [1.17, 0.57, 17.52], [1.51, 2.15, 17.54], [3.78, 5.59, 18.6], [1.3, 2.69, 19.05], [3.99, 6.12, 20.11], [3.65, 7.7, 20.13], [0.57, 5.88, 20.54], [0.96, 2.21, 20.55], [4.38, 1.73, 20.65], [1.91, 0.99, 21.02], [3.44, 0.5, 21.11], [3.05, 5.29, 21.12], [1.19, 3.46, 21.52], [1.5, 5.03, 21.57], [4.09, 0.13, 22.54], [1.21, 5.34, 23.13], [4.66, 0.19, 24.04], [4.23, 1.61, 24.7], [1.3, 16.87, 24.27], [1.29, 4.71, 24.63], [4.86, 4.09, 25.22], [2.38, 3.51, 24.7], [3.72, 2.95, 25.42], [2.99, 8.19, 25.16], [1.69, 5.98, 25.55], [1.5, 7.6, 25.39], [2.65, 0.05, 26.63], [3.91, 13.48, 6.8], [4.21, 14.37, 8.01], [3.92, 16.04, 7.95], [0.82, 14.4, 8.55], [1.11, 10.5, 8.87], [4.56, 10.09, 8.76], [2.12, 9.31, 8.77], [3.64, 8.71, 9.0], [3.33, 13.92, 9.38], [1.57, 11.93, 9.22], [1.78, 13.58, 9.51], [3.79, 16.76, 10.54], [1.32, 13.77, 11.03], [3.99, 8.78, 12.08], [3.65, 10.36, 12.08], [0.57, 8.53, 12.51], [0.96, 13.33, 12.52], [4.38, 12.84, 12.62], [1.91, 12.1, 12.99], [3.44, 11.62, 13.08], [3.05, 16.41, 13.09], [1.17, 14.59, 13.5], [1.51, 16.17, 13.53], [3.78, 11.14, 14.59], [1.3, 16.7, 15.03], [3.99, 11.68, 16.09], [3.65, 13.25, 16.12], [0.57, 11.44, 16.53], [0.96, 16.23, 16.54], [4.38, 15.74, 16.63], [1.91, 15.0, 17.0], [3.44, 14.52, 17.1], [3.05, 10.85, 17.11], [1.17, 9.03, 17.52], [1.51, 10.61, 17.54], [3.78, 14.05, 18.6], [1.3, 11.14, 19.05], [3.99, 14.58, 20.11], [3.65, 16.16, 20.13], [0.57, 14.34, 20.54], [0.96, 10.67, 20.55], [4.38, 10.18, 20.65], [1.91, 9.45, 21.02], [3.44, 8.96, 21.11], [3.05, 13.75, 21.12], [1.17, 11.93, 21.53], [1.51, 13.5, 21.56], [3.63, 8.59, 22.65], [1.28, 13.98, 23.09], [4.11, 8.78, 24.16], [4.27, 10.36, 24.57], [0.59, 8.04, 24.11], [1.32, 13.43, 24.61], [4.83, 12.91, 25.1], [2.34, 12.17, 24.73], [3.77, 11.7, 25.29], [3.83, 15.88, 24.69], [1.76, 14.64, 25.58], [2.35, 16.14, 25.31], [0.66, 8.13, 26.62], [0.9, 15.61, 44.99], [2.55, 1.51, 44.79], [1.09, 0.56, 45.04], [4.01, 2.47, 45.04], [3.37, 15.61, 43.52], [0.07, 1.52, 43.72], [3.43, 0.53, 43.56], [1.67, 2.5, 43.56], [0.9, 15.61, 42.18], [2.55, 1.52, 42.12], [0.91, 0.56, 42.19], [4.19, 2.47, 42.19], [3.37, 15.61, 40.74], [0.07, 1.52, 40.78], [3.38, 0.55, 40.74], [1.72, 2.48, 40.74], [0.9, 15.61, 39.34], [2.55, 1.52, 39.34], [0.89, 0.55, 39.34], [4.2, 2.48, 39.34], [3.37, 15.61, 37.92], [0.07, 1.52, 37.92], [3.37, 0.55, 37.92], [1.72, 2.48, 37.92], [0.9, 15.61, 36.51], [2.55, 1.52, 36.51], [0.89, 0.55, 36.51], [4.2, 2.48, 36.51], [3.37, 15.61, 35.09], [0.07, 1.52, 35.09], [3.37, 0.55, 35.09], [1.72, 2.48, 35.09], [0.9, 15.61, 33.68], [2.55, 1.52, 33.68], [0.89, 0.55, 33.68], [4.2, 2.48, 33.67], [3.36, 15.62, 32.22], [0.07, 1.54, 32.26], [3.37, 0.57, 32.22], [1.72, 2.48, 32.24], [0.87, 15.63, 30.86], [2.53, 1.57, 30.78], [0.91, 0.55, 30.87], [4.19, 2.47, 30.77], [3.36, 15.61, 29.28], [0.08, 1.4, 29.47], [3.33, 0.62, 29.32], [1.65, 2.46, 29.32], [3.92, 4.42, 27.84], [2.36, 1.29, 27.86], [0.7, 0.57, 28.05], [3.36, 2.7, 27.04], [2.55, 9.97, 44.99], [4.2, 12.79, 44.79], [2.74, 11.83, 45.04], [0.71, 13.75, 45.04], [0.07, 9.97, 43.52], [1.72, 12.79, 43.72], [0.12, 11.81, 43.56], [3.32, 13.78, 43.56], [2.55, 9.97, 42.18], [4.2, 12.79, 42.12], [2.56, 11.84, 42.19], [0.88, 13.75, 42.19], [0.07, 9.97, 40.74], [1.72, 12.79, 40.78], [0.07, 11.83, 40.74], [3.37, 13.76, 40.74], [2.55, 9.97, 39.34], [4.2, 12.79, 39.34], [2.55, 11.83, 39.34], [0.9, 13.76, 39.34], [0.07, 9.97, 37.92], [1.72, 12.79, 37.92], [0.07, 11.83, 37.92], [3.37, 13.76, 37.92], [2.55, 9.97, 36.51], [4.2, 12.79, 36.51], [2.55, 11.83, 36.51], [0.9, 13.76, 36.51], [0.07, 9.97, 35.09], [1.72, 12.79, 35.09], [0.07, 11.83, 35.09], [3.37, 13.76, 35.09], [2.55, 9.97, 33.68], [4.2, 12.79, 33.68], [2.55, 11.83, 33.68], [0.9, 13.76, 33.67], [0.08, 9.96, 32.28], [1.71, 12.78, 32.28], [0.06, 11.83, 32.26], [3.35, 13.75, 32.22], [2.54, 9.96, 30.81], [4.17, 12.74, 30.86], [2.52, 11.86, 30.77], [0.83, 13.78, 30.89], [0.09, 9.96, 29.56], [1.64, 12.96, 29.49], [0.12, 11.82, 29.45], [3.31, 13.65, 29.22], [0.78, 15.62, 28.05], [4.38, 12.75, 28.07], [3.67, 11.57, 26.95], [0.87, 13.72, 28.03], [4.2, 4.33, 44.99], [0.9, 7.15, 44.79], [4.39, 6.19, 45.04], [2.36, 8.11, 45.04], [1.72, 4.33, 43.52], [3.37, 7.15, 43.72], [1.78, 6.17, 43.56], [0.02, 8.14, 43.56], [4.2, 4.34, 42.18], [0.9, 7.16, 42.12], [4.21, 6.2, 42.19], [2.53, 8.11, 42.19], [1.72, 4.34, 40.74], [3.37, 7.16, 40.78], [1.72, 6.19, 40.74], [0.07, 8.12, 40.74], [4.2, 4.34, 39.34], [0.9, 7.15, 39.34], [4.2, 6.19, 39.34], [2.55, 8.12, 39.34], [1.72, 4.34, 37.92], [3.37, 7.15, 37.92], [1.72, 6.19, 37.92], [0.07, 8.12, 37.92], [4.2, 4.34, 36.51], [0.9, 7.15, 36.51], [4.2, 6.19, 36.51], [2.55, 8.12, 36.51], [1.72, 4.34, 35.09], [3.37, 7.15, 35.09], [1.72, 6.19, 35.09], [0.07, 8.12, 35.09], [4.2, 4.34, 33.68], [0.9, 7.15, 33.68], [4.2, 6.19, 33.68], [2.55, 8.12, 33.67], [1.72, 4.33, 32.25], [3.39, 7.15, 32.26], [1.74, 6.18, 32.29], [0.09, 8.12, 32.3], [4.22, 4.34, 30.77], [0.94, 7.13, 30.88], [4.24, 6.18, 30.9], [2.57, 8.11, 30.92], [1.7, 4.33, 29.4], [3.45, 7.11, 29.37], [1.8, 6.18, 29.45], [0.1, 8.14, 29.54], [3.09, 9.84, 27.7], [0.94, 7.3, 28.15], [4.44, 6.13, 28.17], [2.57, 8.2, 28.25]], "largest_force_eV_per_A": 0.036}, "notes_on_the_results": {"warnings": ["Alone, the slab of SiO₂ has states deep in its gap, as a face that isn't fully reconstructed does. Its bare levels, the dipole and the work may therefore be far from a real surface's, and so may the line-up where the crystals hardly bond.", "The joined cell has rearranged, moving an atom of O in SiO₂ by 1.4 Å and an atom of O in CuAlO₂ by 1.6 Å, and another search could end elsewhere.", "Alone, the slab of SiO₂ has rearranged, moving an atom of O by 2.7 Å. Its bare levels are that slab's, and the work is measured against it.", "The method joins the film to the table's slab again only where under 0.5 J/m² of work is left, so this joined cell is the search's own, and may not be the lowest. A lower one would have a higher work, and could have another line-up and dipole.", "The comparison with measurements had each search's own bare slabs and joined cell, so it doesn't test a work that is found this way."]}, "run_times": ["structure search with the learned potential PET-MAD and D3 (276 atoms): 815 s on 16 vCPUs (AMD EPYC).", "r²SCAN+rVV10 potentials and edges of a bulk crystal in our DFT code, 2 runs (4 to 12 atoms): 4 to 5 s each on 16 vCPUs (AMD EPYC).", "HSE06 band edges of a bulk crystal in our DFT code, 2 runs (4 to 12 atoms): 6 to 8 s each on 16 vCPUs (AMD EPYC).", "r²SCAN+rVV10 relaxation of a slab in our DFT code, 3 runs (120 to 276 atoms): 281 to 1,765 s each on 16 vCPUs (Intel Xeon).", "r²SCAN+rVV10 single point of a slab in our DFT code, 3 runs (120 to 276 atoms): 77 to 462 s each on 16 vCPUs (AMD EPYC, Intel Xeon).", "r²SCAN+rVV10 single point of the table's slab in our DFT code (120 atoms): 96 s on 16 vCPUs (Intel Xeon).", "HSE06 band edges of SiO₂, at listed points and over the zone, in our DFT code (12 atoms): 13 s on 16 vCPUs (AMD EPYC).", "HSE06 band edges of CuAlO₂, at listed points and over the zone, in our DFT code (4 atoms): 10 s on 16 vCPUs (Intel Xeon)."]}